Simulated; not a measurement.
{"property": "how strain changes a point defect's energies", "host": "wurtzite GaN", "formula": "GaN", "defect": "B on a site of Ga paired with S on a site of N", "symbol": "B_Ga–S_N", "method": "Plane-wave PAW DFT, in a supercell of 156 sites with one k-point away from Γ, Gaussian smearing of 0.01 eV and no symmetry, at 0 K and without vibrations, dispersion or spin–orbit coupling. Each charge starts from its own lowest site, structure and spin, which a search of many sites, rebonded shapes and random moves had found in r²SCAN and HSE06, without strain and with an older build. HSE06 relaxed the atoms to 0.005 eV/Å without strain, and to 0.01 at each strain of the series. DD-r²SCAN and r²SCAN each moved the atoms again, without strain. Each method has its own lattice and elastic constants, and its cutoff's middle is 510 eV in HSE06, 570 eV in DD-r²SCAN and 570 eV in r²SCAN. DD-r²SCAN is a dielectric-dependent global hybrid on r²SCAN, whose 18.4% of exact exchange is the inverse of r²SCAN's optical permittivity. G₀W₀ gives only the slope of the host's gap, on r²SCAN's orbitals and lattice and among 6×6×2 k-points, and warned that its gap or screening isn't converged. Each relaxed cell was searched for lower electronic states. A strained one starts from the unstrained structure and magnetic order, so another form may come lower under strain. Dipoles come from the stress less the perfect supercell's, averaged over the defect's own symmetry. Charged formation energies have Kumagai and Oba's correction, with r²SCAN's static permittivity and its slope in the strain. Their dipoles take the band edge's own slope, in place of the program's estimated offset.", "known_error": "Against measurements, and as a share of their mean size, HSE06 missed the volumes of 12 dopants in Si, Ge, GaAs and diamond by 20% on average, the pressure shifts of 16 levels in Si, Ge, GaAs and InP by 19%, and the traceless dipoles of 6 defects in Si and diamond by 26%, with every clear sign right. Most of those levels' shifts are largely the band's own. No other host was checked, and so no oxide or nitride.", "definitions": "Strain and stress are positive in tension. The conventional cell's a lies along x and its b in the plane of x and y, and tensors are listed as xx, yy, zz, yz, xz and xy. The elastic dipole is minus the formation energy's slope in the strain, with the atoms' chemical potentials fixed. The relaxation volume is that energy's slope in the pressure, where 1 Å³ is 6.24 meV/GPa. It's the crystal's change of volume at a fixed number of sites. An atom's listed neighbours are only its nearest, and may leave out bonds that are over about a tenth longer. A charged defect's values depend on where its electrons go, and have the Fermi level tied to the valence band's top unless they name the conduction band. Where a strain splits either edge, dipoles and slopes take its mean, while the series takes the highest valence state and the lowest conduction one. Under biaxial strain the crystal is a film on the named plane with a free face, and under uniaxial stress a bar along the named direction with free sides, both by linear elasticity. Slopes are for the printed orientation under each equivalent plane or direction. The series takes at each sign the one that lowers the energy most, as if the defect could turn. The values hold only for the printed form and its copies under the host's symmetry. Any form on an unlike site or along an unlike bond (basal instead of along c, or the reverse) wasn't strained, though it can lie close in energy and have slopes of the other sign.", "notes": [], "host_crystal": {"space_group": "P6_3mc", "a_b_c_Å": {"HSE06": [3.185, 3.185, 5.178], "DD-r²SCAN": [3.171, 3.171, 5.157], "r²SCAN": [3.184, 3.184, 5.184]}, "volume_per_atom_Å3": {"HSE06": 11.37, "DD-r²SCAN": 11.23, "r²SCAN": 11.38}, "bulk_modulus_GPa": {"HSE06": 199, "DD-r²SCAN": 209, "r²SCAN": 196}, "elastic_constants_in_HSE06_GPa": {"C11": 368, "C12": 134, "C13": 96, "C33": 402, "C44": 101, "C66": 117}, "band_gap_eV": {"HSE06": 3.22, "DD-r²SCAN": 3.81, "r²SCAN": 2.37}, "gap_under_pressure_meV_per_GPa": {"HSE06": 38.6, "DD-r²SCAN": 37.6, "r²SCAN": 35.7, "G₀W₀": 46.2}, "dipole_to_add_per_unit_charge_for_the_conduction_band_in_HSE06_eV": [5.9, 5.9, 11.2, 0.0, 0.0, 0.0]}, "states": [{"charge": 1, "net_spin_μB": 0, "structure_in_HSE06": {"point_group_within_0.1_Å": "m", "in_words": "One B has 3 N at 1.59 to 1.60 Å and 1 S at 2.07 Å, and lies 0.33 Å from a site of Ga, which in the perfect crystal has 4 neighbours at a mean 1.95 Å. One S has 1 B at 2.07 Å and 3 Ga at 2.27 to 2.29 Å, and lies 0.21 Å from a site of N, which in the perfect crystal has 4 neighbours at a mean 1.95 Å.", "nearest_atoms_Å": ["B 0.00 -0.97 0.35", "S 0.00 0.97 -0.35", "N 1.35 -1.53 -0.27", "N -1.35 -1.53 -0.27", "N 0.00 -0.75 1.94", "Ga -1.79 2.21 0.32", "Ga 1.79 2.21 0.32", "Ga 0.00 1.18 -2.63"]}, "Bader_charges_and_volumes_in_HSE06": "B +2.14 e and 2.2 Å³; S -1.07 e and 20.1 Å³; the perfect host's Ga +1.69 e and 9.1 Å³; the perfect host's N -1.69 e and 13.7 Å³", "elastic_dipole_eV": {"HSE06": [-2.1, 4.5, -3.2, -2.6, 0.0, 0.0], "DD-r²SCAN": [-1.6, 5.1, -2.8, -2.7, 0.0, 0.0], "r²SCAN": [-1.3, 5.1, -2.7, -2.5, 0.0, 0.0]}, "relaxation_volume_Å3": {"HSE06": -0.2, "DD-r²SCAN": 0.1, "r²SCAN": 0.3}, "relaxation_volume_with_the_Fermi_level_at_the_conduction_band_Å3": {"HSE06": 6.0, "DD-r²SCAN": 6.2, "r²SCAN": 6.0}, "slopes_of_the_formation_energy": {"meV_per_%_of_biaxial_strain": {"(0 0 1)": {"HSE06": -39, "DD-r²SCAN": -48, "r²SCAN": -52}}, "meV_per_%_of_strain_under_uniaxial_stress": {"[1 0 0]": {"HSE06": 30, "DD-r²SCAN": 28, "r²SCAN": 25}, "[1 1 0], [0 1 0]": {"HSE06": -35, "DD-r²SCAN": -38, "r²SCAN": -39}}}}], "agreement_of_the_methods": "Each of the defect's volumes and slopes has 3 methods. Of the 4 that aren't close to zero, they agree on every sign, and their range is a median 13% of the largest size.", "series_in_HSE06": {"hydrostatic_pressure": {"volume_change_%": [-1.5, 0.0, 1.5], "pressure_GPa": [3.09, 0.0, -2.88], "band_gap_eV": [3.341, 3.225, 3.11], "charge_+1": {"change_in_formation_energy_meV": [-5, 0, 3], "the_same_at_the_conduction_band_meV": [111, 0, -112], "mean_distance_from_B_to_its_3_nearest_N_Å": [1.589, 1.595, 1.6], "mean_distance_from_S_to_its_1_nearest_B_Å": [2.054, 2.072, 2.092]}}, "biaxial_strain_on_(0 0 1)": {"strain_%": [-2.0, -1.0, 0.0, 1.0, 2.0], "stress_GPa": [-9.77, -4.71, 0.0, 4.37, 8.4], "volume_change_per_unit_strain": 1.52, "band_gap_eV": [3.321, 3.282, 3.225, 3.094, 2.944], "rise_of_the_valence_top_beyond_its_mean_slope_meV": [15, 4, 0, 62, 137], "charge_+1": {"change_in_formation_energy_meV": [82, 40, 0, 19, 43], "the_same_at_the_conduction_band_meV": [178, 97, 0, -112, -238], "mean_distance_from_B_to_its_3_nearest_N_Å": [1.587, 1.591, 1.595, 1.597, 1.598], "mean_distance_from_S_to_its_1_nearest_B_Å": [2.021, 2.045, 2.072, 2.105, 2.146]}}, "uniaxial_stress_along_[1 0 0]_unless_another_is_named": {"strain_%": [-1.0, 0.0, 1.0], "stress_GPa": [-3.15, 0.0, 3.02], "volume_change_per_unit_strain": 0.52, "band_gap_eV": [3.206, 3.225, 3.166], "rise_of_the_valence_top_beyond_its_mean_slope_meV": [39, 0, 36], "charge_+1": {"direction": ["[1 0 0]", null, "[1 1 0]"], "change_in_formation_energy_meV": [8, 0, -1], "the_same_at_the_conduction_band_meV": [-11, 0, -60], "mean_distance_from_B_to_its_3_nearest_N_Å": [1.589, 1.595, 1.593], "mean_distance_from_S_to_its_1_nearest_B_Å": [2.077, 2.072, 2.092]}}}, "run_times": ["HSE06 relaxation and search for lower states of the perfect supercell, in the DFT code (156 atoms): 30 s on one H200.", "HSE06 relaxation and search for lower states, in the DFT code (156 atoms): 30 s on one H100.", "HSE06 relaxations and searches for lower states under strain of the perfect supercell, in the DFT code, 3 runs (156 atoms): 46 to 88 s each on one H200.", "HSE06 relaxations and searches for lower states under strain of the perfect supercell, in the DFT code (156 atoms): 52 s on one H100.", "HSE06 relaxations and searches for lower states under strain, in the DFT code (156 atoms): 197 s on one H100.", "DD-r²SCAN relaxation and search for lower states of the perfect supercell, in the DFT code (156 atoms): 40 s on one H200.", "DD-r²SCAN relaxation and search for lower states, in the DFT code (156 atoms): 42 s on one H100.", "r²SCAN relaxation and search for lower states of the perfect supercell, in the DFT code (156 atoms): 181 s on 8 vCPUs (AMD EPYC).", "r²SCAN relaxation and search for lower states, in the DFT code (156 atoms): 176 s on 8 vCPUs (AMD EPYC 9755)."]}